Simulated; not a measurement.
{"series": "The ideal strength of diamond-cubic crystals in uniaxial strain normal to (1 1 1)", "what_changes": "the crystal", "about": "These values are gathered from the members' own records, and the series may have further members that aren't given here. A pair of members is compared in the methods that have both. The methods disagree on it if two put it in opposite orders, each by more than any stated margin, and it's otherwise too close to tell if one is within that margin. Signs are counted likewise. A percentage is null where the mean size is within the margin. Agreement between methods doesn't show that they're right.", "quantities": [{"quantity": "the peak stress, in GPa", "methods_and_checks": ["The ideal strength is the first peak of the true stress against the engineering strain, along a path that keeps the cell's periodicity and the symmetry that the load leaves. It is an upper bound for a crystal with no defects, and real ones usually fail far below it. Each functional followed its own path in VASP 6.6.1 (a patched build), but any value of HSE06's is an estimate from a single point. Values of this sort haven't been checked against measurements."], "members": [{"member": "diamond-cubic C", "r2SCAN": 86.5, "PBEsol": 88.4, "RPBE": 79.1, "HSE06": 98.9}, {"member": "diamond-cubic Si", "r2SCAN": 20.9, "PBEsol": 20.0, "RPBE": 18.0, "HSE06": 22.6}, {"member": "diamond-cubic Ge", "note": "HSE06's estimate is rough, since on its coarser k-mesh the same estimate of r²SCAN's own stress is 8% off.", "r2SCAN": 14.2, "PBEsol": 13.6, "RPBE": 10.7, "HSE06": 14.9}], "agreement": {"margin": 0.2, "all methods": {"on_each_member's_sign": {"agree": 3, "disagree": 0}, "on_each_pair's_order": {"agree": 3, "disagree": 0}}, "PBEsol against r2SCAN": {"on_each_member's_sign": {"agree": 3, "disagree": 0}, "on_each_pair's_order": {"agree": 3, "disagree": 0}, "mean_difference": 0.133, "mean_absolute_difference_as_percent_of_the_mean_size": 2.8, "mean_absolute_difference_in_changes_between_members_as_percent_of_their_mean_size": 3.9}, "RPBE against r2SCAN": {"on_each_member's_sign": {"agree": 3, "disagree": 0}, "on_each_pair's_order": {"agree": 3, "disagree": 0}, "mean_difference": -4.6, "mean_absolute_difference_as_percent_of_the_mean_size": 11.3, "mean_absolute_difference_in_changes_between_members_as_percent_of_their_mean_size": 6.2}, "HSE06 against r2SCAN": {"on_each_member's_sign": {"agree": 3, "disagree": 0}, "on_each_pair's_order": {"agree": 3, "disagree": 0}, "mean_difference": 4.93, "mean_absolute_difference_as_percent_of_the_mean_size": 12.2, "mean_absolute_difference_in_changes_between_members_as_percent_of_their_mean_size": 16.2}}}, {"quantity": "the strain at the peak, in per cent", "methods_and_checks": ["The ideal strength is the first peak of the true stress against the engineering strain, along a path that keeps the cell's periodicity and the symmetry that the load leaves. It is an upper bound for a crystal with no defects, and real ones usually fail far below it. Each functional followed its own path in VASP 6.6.1 (a patched build), but any value of HSE06's is an estimate from a single point. Values of this sort haven't been checked against measurements."], "members": [{"member": "diamond-cubic C", "r2SCAN": 12.8, "PBEsol": 13.1, "RPBE": 12.8}, {"member": "diamond-cubic Si", "r2SCAN": 18.0, "PBEsol": 18.0, "RPBE": 18.0}, {"member": "diamond-cubic Ge", "note": "HSE06's estimate is rough, since on its coarser k-mesh the same estimate of r²SCAN's own stress is 8% off.", "r2SCAN": 18.0, "PBEsol": 18.0, "RPBE": 16.5}], "agreement": {"margin": 2.0, "all methods": {"on_each_member's_sign": {"agree": 3, "disagree": 0}, "on_each_pair's_order": {"agree": 2, "disagree": 0, "too_close_to_tell": 1}}, "PBEsol against r2SCAN": {"on_each_member's_sign": {"agree": 3, "disagree": 0}, "on_each_pair's_order": {"agree": 2, "disagree": 0, "too_close_to_tell": 1}, "mean_difference": 0.1, "mean_absolute_difference_as_percent_of_the_mean_size": 0.6, "mean_absolute_difference_in_changes_between_members_as_percent_of_their_mean_size": 5.8}, "RPBE against r2SCAN": {"on_each_member's_sign": {"agree": 3, "disagree": 0}, "on_each_pair's_order": {"agree": 2, "disagree": 0, "too_close_to_tell": 1}, "mean_difference": -0.5, "mean_absolute_difference_as_percent_of_the_mean_size": 3.1, "mean_absolute_difference_in_changes_between_members_as_percent_of_their_mean_size": 28.8}}}]}